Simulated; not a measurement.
{"property": "wetting of a surface by a metal: the energies of its first pseudomorphic layers", "metal": "W", "substrate": "bare TiC(100)", "series": ["Whole layers on bare TiC(100), by the metal", "Whole layers of W, by the substrate"], "slab": "The slab was cut from the bulk crystal, with 4 atomic layers. The lowest 2 are held at the bulk's places. Its cell has 8 atoms. ", "method": "Plane-wave PAW DFT, with a dipole correction, a 16×16 k-mesh shifted off Γ and 0.15 eV of Gaussian smearing, from which the energies are extrapolated to none. r²SCAN+rVV10 (cutoff 450 eV) chose the structures. PBEsol (420 eV), rev-vdW-DF2 (420 eV) and RPBE (420 eV) relaxed those again wherever they give a value, with no wider search. All are on r²SCAN+rVV10's lattice. In the DFT code each final energy had a search for lower electronic states with collinear spins, which doesn't try every magnetic order. There is no spin–orbit, zero-point or thermal term, and no vibrations were calculated. The free atom is in each method's lowest state, which needn't be the real atom's.", "search": "Each layer has one atom in the face's smallest cell. It was relaxed from several symmetric places on each of the lowest stacks so far. Each method then relaxed the best again from a shifted start with no symmetry, while the other places may be saddles. The face's smallest cell allows nothing with a longer period, such as a slightly denser or looser layer, a dislocation, a ripple, or an alloy or antiferromagnetic order within a layer, any of which could lie lower. The clean face is unreconstructed too, which favours wetting where the real one reconstructs.", "definitions": "A layer's energy is the best stack's with it less the best without it, for each atom, over the unstrained bulk metal. If the first is negative, a whole layer is lower than large islands on this bare surface, so the metal wets it in equilibrium. If it's positive, this pseudomorphic layer alone doesn't wet.", "known_errors": "This method missed our own mark against measurements. In r²SCAN+rVV10 the first layer's sign gave the observed growth in 29 of 35 pairs, and wrongly said 'wets' in 1 and 'does not wet' in 5, while guessing that metals alone are wetted gets 29. Most of the latter misses are cobalt's. Real growth needn't be in equilibrium, and no nitride or carbide was among those pairs. On twelve of their own faces, metals' layers, which should be zero, were within 0.04 eV of it (about 1% of their cohesive energies). The smallest cell can hold a layer that isn't stable. ", "layers'_energies_over_the_bulk_metal_eV": {"layer 1": {"r²SCAN+rVV10": 1.8, "PBEsol": 1.65, "rev-vdW-DF2": 1.54, "RPBE": 1.57}, "layer 2": {"r²SCAN+rVV10": 0.01, "PBEsol": -0.08, "rev-vdW-DF2": 0.0, "RPBE": 0.13}, "layer 3": {"r²SCAN+rVV10": 0.47, "PBEsol": 0.36, "rev-vdW-DF2": 0.34, "RPBE": 0.34}}, "agreement_on_the_sign": {"layer 1": "all 4 methods agree", "layer 2": "the methods disagree", "layer 3": "all 4 methods agree"}, "first_layer's_change_of_the_surface_energy_J_per_m2": {"r²SCAN+rVV10": 3.09, "PBEsol": 2.83, "rev-vdW-DF2": 2.65, "RPBE": 2.69}, "first_layer's_binding_against_free_atoms_eV": {"r²SCAN+rVV10": 6.55, "PBEsol": 7.49, "rev-vdW-DF2": 7.19, "RPBE": 6.09}, "free_atom's_unpaired_electrons": {"r²SCAN+rVV10": 6.0, "PBEsol": 6.0, "rev-vdW-DF2": 6.0, "RPBE": 6.0}, "bulk_metal_cohesive_energy_eV": {"r²SCAN+rVV10": 8.35, "PBEsol": 9.14, "rev-vdW-DF2": 8.73, "RPBE": 7.65}, "in_r²SCAN+rVV10": {"surface_cell_ang": [[2.542, -1.695], [1.695, 2.542]], "bulk_metal": "bcc, with a = 3.162 Å", "principal_strains_of_the_layers_percent": {"against its own bcc (100)": [-3.4, -3.4]}, "clean_slab": {"work_function_eV": 4.52}, "with 1 layer": {"neighbours_beneath_from_the_first_layer_up": ["1 C at 1.96 Å, and straight above C at a depth of 1.96 Å"], "top_layer's_other_places_over_this_one_eV": {"2 C at 2.19 Å": 0.76}, "bader_charges_from_the_first_layer_up_e": [0.16], "Hirshfeld_moments_from_the_first_layer_up_muB": [0.0], "top_layer's_d_band_centre_within_-10_to_8_eV_of_the_Fermi_level_eV": 0.2, "work_function_eV": 4.48, "atoms_ang": ["Ti 0.000 0.000 2.000", "C 2.118 0.424 2.000", "C 0.000 0.000 4.160", "Ti 2.118 0.424 4.160", "Ti 0.000 0.000 6.300", "C 2.118 0.424 6.317", "Ti 2.118 0.424 8.376", "C 0.000 0.000 8.524", "W 0.000 0.000 10.487"]}, "with 2 layers": {"neighbours_beneath_from_the_first_layer_up": ["1 C at 2.08 Å, and straight above C at a depth of 2.08 Å", "4 W at 2.53 Å, and straight above Ti at a depth of 3.48 Å"], "bader_charges_from_the_first_layer_up_e": [0.34, -0.18], "Hirshfeld_moments_from_the_first_layer_up_muB": [-0.02, 0.13], "top_layer's_d_band_centre_within_-10_to_8_eV_of_the_Fermi_level_eV": 0.31, "work_function_eV": 4.35, "atoms_ang": ["Ti 0.000 0.000 2.000", "C 2.118 0.424 2.000", "C 0.000 0.000 4.160", "Ti 2.118 0.424 4.160", "Ti 0.000 0.000 6.304", "C 2.118 0.424 6.318", "Ti 2.118 0.424 8.405", "C 0.000 0.000 8.483", "W 2.541 -1.694 10.564", "W 4.660 -1.271 11.882"]}, "with 3 layers": {"neighbours_beneath_from_the_first_layer_up": ["1 C at 2.06 Å, and straight above C at a depth of 2.06 Å", "4 W at 2.68 Å, and straight above Ti at a depth of 3.71 Å", "4 W at 2.64 Å, and straight above W at a depth of 3.10 Å"], "bader_charges_from_the_first_layer_up_e": [0.26, 0.01, -0.1], "Hirshfeld_moments_from_the_first_layer_up_muB": [0.0, 0.0, 0.0], "top_layer's_d_band_centre_within_-10_to_8_eV_of_the_Fermi_level_eV": 0.02, "work_function_eV": 4.44, "atoms_ang": ["Ti 0.000 0.000 2.000", "C 2.118 0.424 2.000", "C 0.000 0.000 4.160", "Ti 2.118 0.424 4.160", "Ti 0.000 0.000 6.306", "C 2.118 0.423 6.312", "Ti 2.118 0.423 8.406", "C 0.000 -0.001 8.480", "W 2.542 -1.696 10.539", "W 4.660 -1.272 12.117", "W 6.778 -0.848 13.637"]}}, "run_times": ["r²SCAN+rVV10 relaxation of a clean slab (8 atoms): 42 s on 16 vCPUs (AMD EPYC).", "r²SCAN+rVV10 relaxation of whole layers, with the search for lower states, in the DFT code, 6 runs (9 to 11 atoms): 60 to 663 s each on 8 vCPUs (AMD EPYC).", "r²SCAN+rVV10 relaxation of whole layers from a shifted start, with no symmetry, in the DFT code, 7 runs (9 to 11 atoms): 40 to 172 s each on 8 vCPUs (AMD EPYC).", "PBEsol relaxation of a clean slab (8 atoms): 7 s on 16 vCPUs (AMD EPYC).", "PBEsol relaxation of whole layers, with the search for lower states, in the DFT code, 3 runs (9 to 11 atoms): 33 to 79 s each on 8 vCPUs (AMD EPYC).", "PBEsol relaxation of whole layers from a shifted start, with no symmetry, in the DFT code, 3 runs (9 to 11 atoms): 22 to 37 s each on 8 vCPUs (AMD EPYC).", "rev-vdW-DF2 relaxation of a clean slab (8 atoms): 9 s on 16 vCPUs (AMD EPYC).", "rev-vdW-DF2 relaxation of whole layers, with the search for lower states, in the DFT code, 3 runs (9 to 11 atoms): 33 to 80 s each on 8 vCPUs (AMD EPYC).", "rev-vdW-DF2 relaxation of whole layers from a shifted start, with no symmetry, in the DFT code, 3 runs (9 to 11 atoms): 29 to 38 s each on 8 vCPUs (AMD EPYC).", "RPBE relaxation of a clean slab (8 atoms): 9 s on 16 vCPUs (AMD EPYC).", "RPBE relaxation of whole layers, with the search for lower states, in the DFT code, 3 runs (9 to 11 atoms): 30 to 89 s each on 8 vCPUs (AMD EPYC).", "RPBE relaxation of whole layers from a shifted start, with no symmetry, in the DFT code, 3 runs (9 to 11 atoms): 24 to 51 s each on 8 vCPUs (AMD EPYC).", "r²SCAN+rVV10 single point of a clean slab, with the search for lower states, in the DFT code (8 atoms): 41 s on 16 vCPUs (AMD EPYC).", "r²SCAN+rVV10 states of a free atom in the DFT code (1 atoms): 31 s on 8 vCPUs (AMD EPYC).", "r²SCAN+rVV10 relaxation of a bulk metal in the DFT code (1 atoms): 9 s on 8 vCPUs (AMD EPYC).", "PBEsol single point of a clean slab, with the search for lower states, in the DFT code (8 atoms): 27 s on 16 vCPUs (AMD EPYC).", "PBEsol states of a free atom in the DFT code (1 atoms): 13 s on 8 vCPUs (AMD EPYC).", "PBEsol relaxation of a bulk metal in the DFT code (1 atoms): 8 s on 8 vCPUs (AMD EPYC).", "rev-vdW-DF2 single point of a clean slab, with the search for lower states, in the DFT code (8 atoms): 26 s on 16 vCPUs (AMD EPYC).", "rev-vdW-DF2 states of a free atom in the DFT code (1 atoms): 30 s on 8 vCPUs (AMD EPYC).", "rev-vdW-DF2 relaxation of a bulk metal in the DFT code (1 atoms): 12 s on 8 vCPUs (AMD EPYC).", "RPBE single point of a clean slab, with the search for lower states, in the DFT code (8 atoms): 24 s on 16 vCPUs (AMD EPYC).", "RPBE states of a free atom in the DFT code (1 atoms): 13 s on 8 vCPUs (AMD EPYC).", "RPBE relaxation of a bulk metal in the DFT code (1 atoms): 7 s on 8 vCPUs (AMD EPYC)."]}